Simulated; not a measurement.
{"series": "Core-level shifts of the host's atoms around a guest on a site of Ga next to S on a site of P in zinc-blende GaP", "what_changes": "the guest and the charge, and with them at times the shape or the kind of site", "about": "These values are gathered from the members' own records, and the series may have further members that aren't given here. A pair of members is compared in the methods that have both. The methods disagree on it if two put it in opposite orders, each by more than any stated margin, and it's otherwise too close to tell if one is within that margin. Signs are counted likewise. A percentage is null where the mean size is within the margin. Agreement between methods doesn't show that they're right.", "quantities": [{"quantity": "the P 2p shift of any P that is bonded to H, or else of the defect's own P, or else of the one whose bonds it changes most, or if our count of bonds finds none, of the one within 5.5 Å that has the largest initial-state shift, against its own site in the perfect crystal (or, if it's on none, the mean of the sites), in eV", "methods_and_checks": ["Each is a ΔSCF shift in VASP, with a whole core hole, on r²SCAN's structure in a cell of 216 sites, and is positive for a higher binding energy. A small v is a vacancy. This method missed its lab check: r²SCAN's shifts of hosts' atoms were a mean 56% off those measured for the same bonds at surfaces, at interfaces and in films, mostly too large at charged defects and too small at neutral ones, and its shifts of guests were 89% off. That of Si–H in silicon had the wrong sign, and no metal's line was checked. In our tests on a few gas molecules, the frozen core of this PAW file for P made P 2p shifts about 8% larger than all-electron ΔSCF's in PySCF. With one k-point, atoms that should be alike beside a deep defect in silicon can differ in their places and shifts, and the most shifted of them is the one given. This host has shown the same error."], "members": [{"member": "Cd_Ga–S_P(0)", "note": "The P is on or near a site of its own, 2.5 Å from the nearest part of the defect, and has 3 Ga at 2.32 to 2.33 Å and 1 Cd at 2.48 Å.", "r²SCAN": -0.4, "HSE06": -0.41, "PBEsol": -0.35}, {"member": "Mg_Ga–S_P(0)", "note": "The P is on or near a site of its own, 2.5 Å from the nearest part of the defect, and has 3 Ga at 2.32 to 2.34 Å and 1 Mg at 2.45 Å.", "r²SCAN": -0.54, "HSE06": -0.54, "PBEsol": -0.5}], "agreement": {"margin": 0.1, "all methods": {"on_each_member's_sign": {"agree": 2, "disagree": 0}, "on_each_pair's_order": {"agree": 1, "disagree": 0}}, "HSE06 against r²SCAN": {"on_each_member's_sign": {"agree": 2, "disagree": 0}, "on_each_pair's_order": {"agree": 1, "disagree": 0}, "mean_difference": -0.005, "mean_absolute_difference_as_percent_of_the_mean_size": 1.1, "mean_absolute_difference_in_changes_between_members_as_percent_of_their_mean_size": 7.1}, "PBEsol against r²SCAN": {"on_each_member's_sign": {"agree": 2, "disagree": 0}, "on_each_pair's_order": {"agree": 1, "disagree": 0}, "mean_difference": 0.045, "mean_absolute_difference_as_percent_of_the_mean_size": 9.6, "mean_absolute_difference_in_changes_between_members_as_percent_of_their_mean_size": 7.1}}}]}